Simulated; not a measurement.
{"title": "A radical breaks one of a surface atom's bonds (the etchant: F; the surface: 4H-SiC(0001), with one F on each top Si atom; the site: 1; the bond: to *C (a back bond); the atom's end groups: F₃; the atom's bonds to the solid: 1; the atom that the radical attacks: the reacting one; the earlier steps: 2 × F₂)", "sort": "a radical breaks one of a surface atom's bonds", "series": [{"series": "A radical breaks one of a surface atom's bonds (the surface: 4H-SiC(0001), with one F on each top Si atom; the site: 1; the bond: to *C (a back bond); the atom's end groups: F₃; the atom's bonds to the solid: 1; the atom that the radical attacks: the reacting one; the earlier steps: 2 × F₂)", "what_changes": "the etchant", "here": "F"}, {"series": "A radical breaks one of a surface atom's bonds (the etchant: F; the atom's end groups: F₃; the atom's bonds to the solid: 1; the atom that the radical attacks: the reacting one; the earlier steps: 2 × F₂; the kind of bond: one to the solid)", "what_changes": "the surface and its site", "here": "4H-SiC(0001), with one F on each top Si atom; site 1; (*C)SiF₃; bond to *C (a back bond)"}, {"series": "A radical breaks one of a surface atom's bonds (the etchant: F; the surface: 4H-SiC(0001), with one F on each top Si atom; the site: 1; the atom's end groups at first: F; the atom that the radical attacks: the reacting one; the kind of bond: one to the solid; the earlier steps' gas: F₂)", "what_changes": "the number of earlier steps on that atom", "here": "2, (*C)SiF₃, bond to *C (a back bond)"}], "method": "The structures were to be converged with r²SCAN+rVV10 on a slab, in VASP 6.6.1, after any search for them with a learned potential.", "no_result": "The step wasn't searched, since the product of the earlier step (*C)₃SiF + F₂(g) → (*C)₂SiF₂ + *CF rearranged as it relaxed. ", "run_times": ["r²SCAN+rVV10 relaxation in VASP, with the learned potential PET-MAD choosing the steps, 2 runs (120 atoms): 373 to 444 s each on 16 vCPUs (AMD EPYC).", "r²SCAN+rVV10 single point in VASP, after a rough start in RPBE, 4 runs (120 to 122 atoms): 179 to 358 s each on 32 vCPUs (AMD EPYC).", "search for the lowest product with the learned potential PET-MAD and D3(BJ), 2 runs (122 atoms): 381 to 435 s each on 16 vCPUs (AMD EPYC).", "r²SCAN+rVV10 relaxation of a molecule in VASP, with the learned potential PET-MAD choosing the steps (2 atoms): 123 s on 8 vCPUs (AMD EPYC).", "r²SCAN+rVV10 single point of a molecule in VASP, after a rough start in RPBE (2 atoms): 95 s on 8 vCPUs (AMD EPYC).", "r²SCAN+rVV10 relaxation in VASP, with the learned potential PET-MAD choosing the steps, 2 runs (122 atoms): 221 to 308 s each on 32 vCPUs (AMD EPYC, Intel Xeon)."]}